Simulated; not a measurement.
{"series": "Thermal ALD on Ru(10-11) from Ru(dmpd)2", "what_changes": "the co-reactant", "about": "These values are gathered from the members' own records, and the series may have further members that aren't given here. A pair of members is compared in the methods that have both. The methods disagree on it if two put it in opposite orders, each by more than any stated margin, and it's otherwise too close to tell if one is within that margin. Signs are counted likewise. A percentage is null where the mean size is within the margin. Agreement between methods doesn't show that they're right.", "quantities": [{"quantity": "the lowest temperature at which the film grows, limited or not, in K", "methods_and_checks": ["Our own mean-field simulations of thermal ALD on one face of the film, every 25 °C from 50 to 650 °C, with rate constants from plane-wave DFT: rev-vdW-DF2's structures and vibrations, and each functional's single points. Doses are 10 Pa of the precursor for 2 s and 100 Pa of each co-reactant for 10 s. optB88-vdW is close kin to rev-vdW-DF2, and RPBE has no dispersion, which can give a molecule a false barrier to landing. The model has only the film's own surface and buries free carbon only where a quantity says so, so it can miss the decomposition that ends a real window. It assumes that by-products never return, so that an uphill cycle can run, that a dose of Si or B limits itself, and that just one layer of a compound film can react in a cycle, and mixes freely. It also assumes that H and a co-reactant's own species don't crowd the precursor's, though in DFT's layers they do. Many windows rest on that, so a note gives rev-vdW-DF2's value with shared crowding where it differs. Each cycle has its own list of steps, whose choice can change a carbon-bearing precursor's growth hundreds of times, and decide whether there is any. A full layer can jam, since a step's products need their whole size in it, which can give a false lack of growth. Growth can be very sensitive to those sizes: making one residue 7% smaller cut one cycle's a hundredfold, and giving fragments that differ only in H their own sizes, in place of one, moved some onsets by over 200 K, in several functionals alike. Growth counts as the film's where it's near its composition, the precursor doesn't go on depositing with its residues, and no one foreign solid stays favoured, with over one atom a nm² of its foreign elements on the face, through all the doses (in unlimited growth, the precursor's) of the last cycle, or of most of the last ones where they swing. One usually is after some dose, so a real film may be impure. Growth doesn't count as self-limited where a longer dose of the precursor, or of a co-reactant with Al or Zn, was found to raise the deposit steeply, to several layers. All four functionals put every checked deposition from a halide, a carbonyl or RuO4 too far uphill, by about half of its enthalpy's mean size, so a lack of growth, or etching, may be false even where they agree. This model missed our pass mark against published processes (70% of each outcome right, and temperatures within 50 K, better than guessing their median and 75% in order). So did an earlier version, whose cases guided its changes. It ran at its own doses, on flat faces, and is fitted to no case, but wasn't built blind to any. Growth counted, self-limited or not, at any temperature that the paper tried, unless one foreign solid stayed favoured. The figures are rev-vdW-DF2's. Its new cases are too few for a pass. Of 6 processes that grew the metal, it grew it in 3, but all of those are just old cases with one more dose. In 6 that grew an oxide or a nitride, it grew no metal, but nothing else either. For 7 precursors, its temperatures of decomposition were a mean 219 K from the published ones (42% of the absolute temperature; +162 K with its sign), or 120 K (23%; +40 K) if their carbon can become graphite, against 85 K for guessing their median. Many of the published ones are only upper bounds, and one is disputed. On the old cases, which are no test of the changes, it grew the metal in 19 of the 24 that did (RPBE in 4, and rev-vdW-DF2 in 2 if every adsorbate crowds every other), and wrongly in 3 of the 11 that didn't. It was off by 78 K (16%; +58 K) in 18 lowest reported temperatures of growth, against 47 K for guessing, and by 267 K (50%; +255 K) in 8 of decomposition, or 126 K (24%; +37 K) with graphite, against 86 K. Temperatures outside 50 to 650 °C count as those ends, and without graphite 9 of the 15 precursors didn't decompose below 650 °C. Most of the processes that grew the metal burn the ligands of Ru, Rh or Ir, and none confirms the model's growth from a chloride, or of a silicide or an aluminide. The model also missed our pass mark on published processes for Co, Cu, Ni, Pt, W and four nitrides, with no silicide or aluminide among them. They were listed beforehand, but the model was then changed after runs on closely related cycles, and a few weren't calculated. In rev-vdW-DF2 it grew the metal in 13 of 15 that did (7 if every adsorbate crowds every other, and 4 in RPBE), though two of those were only a Cu precursor's own decomposition. The count stayed at 13 until more of nitrogen's steps were added, which made it 14, but that came after these results had been seen, so the gain is no test. It grew the metal in just 2 of 12 more that had been set aside as poorer tests. It grew a conducting nitride in 2 of 10 that did, and only from 450 °C. Of 28 that gave an oxide, another nitride or nothing, it wrongly grew the conductor in 11 (4 with that crowding), and nothing in 14. With O₂ or O₃ as the only co-reactant, all 12 processes of Co, Cu, Ni and W really gave oxides, but it gave the metal in 7. It was off by a mean 122 K (23% of the absolute temperature; +89 K with its sign) in 11 lowest reported temperatures of growth, most of all on the nitrides, against 79 K for guessing their median. In 11 temperatures of decomposition, many only bounds and none on Cu or Ni, it was off by 264 K (51%; +264 K), or 135 K (26%; +84 K) with graphite, against 66 K. Those figures count as 650 °C the 2 that didn't grow below that, and the 7 that didn't decompose (1 with graphite)."], "members": [{"member": "CH3OH", "note": "None up to 923 K in rev-vdW-DF2, r²SCAN+rVV10, optB88-vdW and RPBE. The precursor's carbon has no sink in the model's main runs, so any that stays shuts the face, and limits the growth by assumption. A lack of deposition by the precursor alone, or a window's upper end, is therefore no sign that it's stable. In the other limit, if its carbon can also become graphite with no barrier, which may be too easy, the precursor alone first goes on depositing at 125 °C in rev-vdW-DF2. Only bare C atoms and chains become graphite, so any other fragments can jam the face, and delay that by over 100 K."}, {"member": "H2", "note": "None up to 923 K in rev-vdW-DF2, r²SCAN+rVV10, optB88-vdW and RPBE. The cycles already deposit from 573 K in rev-vdW-DF2 (solid C), 573 K in r²SCAN+rVV10 (solid C) and 623 K in optB88-vdW (solid C), and only the favouring of that solid keeps this from counting. How much of it would form wasn't calculated. The precursor's carbon has no sink in the model's main runs, so any that stays shuts the face, and limits the growth by assumption. A lack of deposition by the precursor alone, or a window's upper end, is therefore no sign that it's stable. In the other limit, if its carbon can also become graphite with no barrier, which may be too easy, the precursor alone first goes on depositing at 125 °C in rev-vdW-DF2. Only bare C atoms and chains become graphite, so any other fragments can jam the face, and delay that by over 100 K."}, {"member": "H2O", "note": "None up to 923 K in RPBE. With shared crowding, none. The cycles already deposit from 448 K in rev-vdW-DF2 (solid C), 473 K in r²SCAN+rVV10 (solid C) and 423 K in optB88-vdW (solid C), and only the favouring of that solid keeps this from counting. How much of it would form wasn't calculated. At 325 °C rev-vdW-DF2 favours solid C after Ru(dmpd)2, by 0.60 eV an atom; and RuO2 after H2O, by 0.11 eV an atom. The model keeps such atoms on top, for another dose to remove, so a real film may be less pure, or that solid. The precursor's carbon has no sink in the model's main runs, so any that stays shuts the face, and limits the growth by assumption. A lack of deposition by the precursor alone, or a window's upper end, is therefore no sign that it's stable. In the other limit, if its carbon can also become graphite with no barrier, which may be too easy, the precursor alone first goes on depositing at 125 °C in rev-vdW-DF2. Only bare C atoms and chains become graphite, so any other fragments can jam the face, and delay that by over 100 K.", "rev-vdW-DF2": 498.0, "r²SCAN+rVV10": 523.0, "optB88-vdW": 473.0}, {"member": "HCOOH", "note": "None up to 923 K in RPBE. With shared crowding, none. The cycles already deposit from 523 K in rev-vdW-DF2 (solid C), 548 K in r²SCAN+rVV10 (solid C) and 523 K in optB88-vdW (solid C), and only the favouring of that solid keeps this from counting. How much of it would form wasn't calculated. At 375 °C rev-vdW-DF2 favours solid C after Ru(dmpd)2, by 0.66 eV an atom. The model keeps such atoms on top, for another dose to remove, so a real film may be less pure, or that solid. The precursor's carbon has no sink in the model's main runs, so any that stays shuts the face, and limits the growth by assumption. A lack of deposition by the precursor alone, or a window's upper end, is therefore no sign that it's stable. In the other limit, if its carbon can also become graphite with no barrier, which may be too easy, the precursor alone first goes on depositing at 125 °C in rev-vdW-DF2. Only bare C atoms and chains become graphite, so any other fragments can jam the face, and delay that by over 100 K.", "rev-vdW-DF2": 598.0, "r²SCAN+rVV10": 648.0, "optB88-vdW": 573.0}, {"member": "N2H4", "note": "None up to 923 K in RPBE. With shared crowding, 623 K. The cycles already deposit from 573 K in r²SCAN+rVV10 (solid C) and 523 K in optB88-vdW (solid C), and only the favouring of that solid keeps this from counting. How much of it would form wasn't calculated. At 350 °C rev-vdW-DF2 favours solid C after Ru(dmpd)2, by 0.69 eV an atom. The model keeps such atoms on top, for another dose to remove, so a real film may be less pure, or that solid. The precursor's carbon has no sink in the model's main runs, so any that stays shuts the face, and limits the growth by assumption. A lack of deposition by the precursor alone, or a window's upper end, is therefore no sign that it's stable. In the other limit, if its carbon can also become graphite with no barrier, which may be too easy, the precursor alone first goes on depositing at 125 °C in rev-vdW-DF2. Only bare C atoms and chains become graphite, so any other fragments can jam the face, and delay that by over 100 K.", "rev-vdW-DF2": 548.0, "r²SCAN+rVV10": 598.0, "optB88-vdW": 573.0}, {"member": "NH3", "note": "None up to 923 K in RPBE. With shared crowding, 723 K. The cycles already deposit from 548 K in rev-vdW-DF2 (solid C), 573 K in r²SCAN+rVV10 (solid C) and 573 K in optB88-vdW (solid C), and only the favouring of that solid keeps this from counting. How much of it would form wasn't calculated. At 375 °C rev-vdW-DF2 favours solid C after Ru(dmpd)2, by 0.70 eV an atom. The model keeps such atoms on top, for another dose to remove, so a real film may be less pure, or that solid. The precursor's carbon has no sink in the model's main runs, so any that stays shuts the face, and limits the growth by assumption. A lack of deposition by the precursor alone, or a window's upper end, is therefore no sign that it's stable. In the other limit, if its carbon can also become graphite with no barrier, which may be too easy, the precursor alone first goes on depositing at 125 °C in rev-vdW-DF2. Only bare C atoms and chains become graphite, so any other fragments can jam the face, and delay that by over 100 K.", "rev-vdW-DF2": 598.0, "r²SCAN+rVV10": 648.0, "optB88-vdW": 648.0}, {"member": "O2", "note": "None up to 923 K in RPBE. With shared crowding, none. The cycles already deposit from 473 K in r²SCAN+rVV10 (solid RuO2), and only the favouring of that solid keeps this from counting. How much of it would form wasn't calculated. At 300 °C rev-vdW-DF2 favours solid C after Ru(dmpd)2, by 0.62 eV an atom; and RuO2 after O2, by 0.68 eV an atom. The model keeps such atoms on top, for another dose to remove, so a real film may be less pure, or that solid. The precursor's carbon has no sink in the model's main runs, so any that stays shuts the face, and limits the growth by assumption. A lack of deposition by the precursor alone, or a window's upper end, is therefore no sign that it's stable. In the other limit, if its carbon can also become graphite with no barrier, which may be too easy, the precursor alone first goes on depositing at 125 °C in rev-vdW-DF2. Only bare C atoms and chains become graphite, so any other fragments can jam the face, and delay that by over 100 K. RuO3 leaves as fast as its vapour pressure in the model allows at 625 to 650 °C in r²SCAN+rVV10. That rate is an upper bound, and the pressure can be several powers of ten off, so any etching, onset or end of growth there is unsure. Up to 400 °C the film is etched as RuO4 in only some functionals (325 to 400 °C in RPBE), so that may be their error. Near or below the simulated amounts of O*, DFT's layers rebuild the face or react, so their saturation is unsure, and a real face may go on reacting.", "rev-vdW-DF2": 448.0, "r²SCAN+rVV10": 498.0, "optB88-vdW": 448.0}, {"member": "O2 and then H2", "note": "None up to 923 K in RPBE. With shared crowding, 523 K. At 250 °C rev-vdW-DF2 favours solid C after Ru(dmpd)2, by 0.66 eV an atom; and RuO2 after O2, by 0.72 eV an atom. The model keeps such atoms on top, for another dose to remove, so a real film may be less pure, or that solid. The precursor's carbon has no sink in the model's main runs, so any that stays shuts the face, and limits the growth by assumption. A lack of deposition by the precursor alone, or a window's upper end, is therefore no sign that it's stable. In the other limit, if its carbon can also become graphite with no barrier, which may be too easy, the precursor alone first goes on depositing at 125 °C in rev-vdW-DF2. Only bare C atoms and chains become graphite, so any other fragments can jam the face, and delay that by over 100 K. RuO3 leaves as fast as its vapour pressure in the model allows at 625 to 650 °C in r²SCAN+rVV10. That rate is an upper bound, and the pressure can be several powers of ten off, so any etching, onset or end of growth there is unsure. At 75 °C in rev-vdW-DF2; 100 °C in r²SCAN+rVV10; 100 °C in optB88-vdW the cycles don't settle, but swing, and their mean is given. Such swings need the model's uniform layer, and may not be real. Up to 400 °C the film is etched as RuO4 in only some functionals (325 to 400 °C in RPBE), so that may be their error. Near or below the simulated amounts of O*, DFT's layers rebuild the face or react, so their saturation is unsure, and a real face may go on reacting.", "rev-vdW-DF2": 348.0, "r²SCAN+rVV10": 373.0, "optB88-vdW": 348.0}, {"member": "O3", "note": "None up to 923 K in RPBE. With shared crowding, none. The cycles already deposit from 473 K in r²SCAN+rVV10 (solid RuO2), and only the favouring of that solid keeps this from counting. How much of it would form wasn't calculated. At 300 °C rev-vdW-DF2 favours solid C after Ru(dmpd)2, by 0.62 eV an atom; and RuO2 after O3, by 0.71 eV an atom. The model keeps such atoms on top, for another dose to remove, so a real film may be less pure, or that solid. The precursor's carbon has no sink in the model's main runs, so any that stays shuts the face, and limits the growth by assumption. A lack of deposition by the precursor alone, or a window's upper end, is therefore no sign that it's stable. In the other limit, if its carbon can also become graphite with no barrier, which may be too easy, the precursor alone first goes on depositing at 125 °C in rev-vdW-DF2. Only bare C atoms and chains become graphite, so any other fragments can jam the face, and delay that by over 100 K. RuO3 leaves as fast as its vapour pressure in the model allows at 650 °C in r²SCAN+rVV10. That rate is an upper bound, and the pressure can be several powers of ten off, so any etching, onset or end of growth there is unsure. Up to 400 °C the film is etched as RuO4 in only some functionals (325 to 400 °C in RPBE), so that may be their error. Near or below the simulated amounts of O*, DFT's layers rebuild the face or react, so their saturation is unsure, and a real face may go on reacting.", "rev-vdW-DF2": 448.0, "r²SCAN+rVV10": 498.0, "optB88-vdW": 448.0}, {"member": "O3 and then H2", "note": "None up to 923 K in RPBE. With shared crowding, 523 K. At 250 °C rev-vdW-DF2 favours solid C after Ru(dmpd)2, by 0.66 eV an atom; and RuO2 after O3, by 0.75 eV an atom. The model keeps such atoms on top, for another dose to remove, so a real film may be less pure, or that solid. The precursor's carbon has no sink in the model's main runs, so any that stays shuts the face, and limits the growth by assumption. A lack of deposition by the precursor alone, or a window's upper end, is therefore no sign that it's stable. In the other limit, if its carbon can also become graphite with no barrier, which may be too easy, the precursor alone first goes on depositing at 125 °C in rev-vdW-DF2. Only bare C atoms and chains become graphite, so any other fragments can jam the face, and delay that by over 100 K. RuO3 leaves as fast as its vapour pressure in the model allows at 650 °C in r²SCAN+rVV10. That rate is an upper bound, and the pressure can be several powers of ten off, so any etching, onset or end of growth there is unsure. At 75 °C in rev-vdW-DF2; 100 °C in r²SCAN+rVV10; 100 °C in optB88-vdW the cycles don't settle, but swing, and their mean is given. Such swings need the model's uniform layer, and may not be real. Up to 400 °C the film is etched as RuO4 in only some functionals (325 to 400 °C in RPBE), so that may be their error. Near or below the simulated amounts of O*, DFT's layers rebuild the face or react, so their saturation is unsure, and a real face may go on reacting.", "rev-vdW-DF2": 348.0, "r²SCAN+rVV10": 373.0, "optB88-vdW": 348.0}], "agreement": {"margin": 25.0, "all methods": {"on_each_member's_sign": {"agree": 8, "disagree": 0}, "on_each_pair's_order": {"agree": 22, "disagree": 0, "too_close_to_tell": 6}}, "r²SCAN+rVV10 against rev-vdW-DF2": {"on_each_member's_sign": {"agree": 8, "disagree": 0}, "on_each_pair's_order": {"agree": 23, "disagree": 0, "too_close_to_tell": 5}, "mean_difference": 40.6, "mean_absolute_difference_as_percent_of_the_mean_size": 8.5, "mean_absolute_difference_in_changes_between_members_as_percent_of_their_mean_size": 11.2}, "optB88-vdW against rev-vdW-DF2": {"on_each_member's_sign": {"agree": 8, "disagree": 0}, "on_each_pair's_order": {"agree": 22, "disagree": 0, "too_close_to_tell": 6}, "mean_difference": 3.12, "mean_absolute_difference_as_percent_of_the_mean_size": 3.3, "mean_absolute_difference_in_changes_between_members_as_percent_of_their_mean_size": 23.1}}}, {"quantity": "the width of the film's window of self-limited growth up to 400 °C, in K (25 for each temperature in it)", "methods_and_checks": ["Our own mean-field simulations of thermal ALD on one face of the film, every 25 °C from 50 to 650 °C, with rate constants from plane-wave DFT: rev-vdW-DF2's structures and vibrations, and each functional's single points. Doses are 10 Pa of the precursor for 2 s and 100 Pa of each co-reactant for 10 s. optB88-vdW is close kin to rev-vdW-DF2, and RPBE has no dispersion, which can give a molecule a false barrier to landing. The model has only the film's own surface and buries free carbon only where a quantity says so, so it can miss the decomposition that ends a real window. It assumes that by-products never return, so that an uphill cycle can run, that a dose of Si or B limits itself, and that just one layer of a compound film can react in a cycle, and mixes freely. It also assumes that H and a co-reactant's own species don't crowd the precursor's, though in DFT's layers they do. Many windows rest on that, so a note gives rev-vdW-DF2's value with shared crowding where it differs. Each cycle has its own list of steps, whose choice can change a carbon-bearing precursor's growth hundreds of times, and decide whether there is any. A full layer can jam, since a step's products need their whole size in it, which can give a false lack of growth. Growth can be very sensitive to those sizes: making one residue 7% smaller cut one cycle's a hundredfold, and giving fragments that differ only in H their own sizes, in place of one, moved some onsets by over 200 K, in several functionals alike. Growth counts as the film's where it's near its composition, the precursor doesn't go on depositing with its residues, and no one foreign solid stays favoured, with over one atom a nm² of its foreign elements on the face, through all the doses (in unlimited growth, the precursor's) of the last cycle, or of most of the last ones where they swing. One usually is after some dose, so a real film may be impure. Growth doesn't count as self-limited where a longer dose of the precursor, or of a co-reactant with Al or Zn, was found to raise the deposit steeply, to several layers. All four functionals put every checked deposition from a halide, a carbonyl or RuO4 too far uphill, by about half of its enthalpy's mean size, so a lack of growth, or etching, may be false even where they agree. This model missed our pass mark against published processes (70% of each outcome right, and temperatures within 50 K, better than guessing their median and 75% in order). So did an earlier version, whose cases guided its changes. It ran at its own doses, on flat faces, and is fitted to no case, but wasn't built blind to any. Growth counted, self-limited or not, at any temperature that the paper tried, unless one foreign solid stayed favoured. The figures are rev-vdW-DF2's. Its new cases are too few for a pass. Of 6 processes that grew the metal, it grew it in 3, but all of those are just old cases with one more dose. In 6 that grew an oxide or a nitride, it grew no metal, but nothing else either. For 7 precursors, its temperatures of decomposition were a mean 219 K from the published ones (42% of the absolute temperature; +162 K with its sign), or 120 K (23%; +40 K) if their carbon can become graphite, against 85 K for guessing their median. Many of the published ones are only upper bounds, and one is disputed. On the old cases, which are no test of the changes, it grew the metal in 19 of the 24 that did (RPBE in 4, and rev-vdW-DF2 in 2 if every adsorbate crowds every other), and wrongly in 3 of the 11 that didn't. It was off by 78 K (16%; +58 K) in 18 lowest reported temperatures of growth, against 47 K for guessing, and by 267 K (50%; +255 K) in 8 of decomposition, or 126 K (24%; +37 K) with graphite, against 86 K. Temperatures outside 50 to 650 °C count as those ends, and without graphite 9 of the 15 precursors didn't decompose below 650 °C. Most of the processes that grew the metal burn the ligands of Ru, Rh or Ir, and none confirms the model's growth from a chloride, or of a silicide or an aluminide. The model also missed our pass mark on published processes for Co, Cu, Ni, Pt, W and four nitrides, with no silicide or aluminide among them. They were listed beforehand, but the model was then changed after runs on closely related cycles, and a few weren't calculated. In rev-vdW-DF2 it grew the metal in 13 of 15 that did (7 if every adsorbate crowds every other, and 4 in RPBE), though two of those were only a Cu precursor's own decomposition. The count stayed at 13 until more of nitrogen's steps were added, which made it 14, but that came after these results had been seen, so the gain is no test. It grew the metal in just 2 of 12 more that had been set aside as poorer tests. It grew a conducting nitride in 2 of 10 that did, and only from 450 °C. Of 28 that gave an oxide, another nitride or nothing, it wrongly grew the conductor in 11 (4 with that crowding), and nothing in 14. With O₂ or O₃ as the only co-reactant, all 12 processes of Co, Cu, Ni and W really gave oxides, but it gave the metal in 7. It was off by a mean 122 K (23% of the absolute temperature; +89 K with its sign) in 11 lowest reported temperatures of growth, most of all on the nitrides, against 79 K for guessing their median. In 11 temperatures of decomposition, many only bounds and none on Cu or Ni, it was off by 264 K (51%; +264 K), or 135 K (26%; +84 K) with graphite, against 66 K. Those figures count as 650 °C the 2 that didn't grow below that, and the 7 that didn't decompose (1 with graphite)."], "members": [{"member": "CH3OH", "note": "The precursor's carbon has no sink in the model's main runs, so any that stays shuts the face, and limits the growth by assumption. A lack of deposition by the precursor alone, or a window's upper end, is therefore no sign that it's stable. In the other limit, if its carbon can also become graphite with no barrier, which may be too easy, the precursor alone first goes on depositing at 125 °C in rev-vdW-DF2. Only bare C atoms and chains become graphite, so any other fragments can jam the face, and delay that by over 100 K.", "rev-vdW-DF2": 0.0, "r²SCAN+rVV10": 0.0, "optB88-vdW": 0.0, "RPBE": 0.0}, {"member": "H2", "note": "The precursor's carbon has no sink in the model's main runs, so any that stays shuts the face, and limits the growth by assumption. A lack of deposition by the precursor alone, or a window's upper end, is therefore no sign that it's stable. In the other limit, if its carbon can also become graphite with no barrier, which may be too easy, the precursor alone first goes on depositing at 125 °C in rev-vdW-DF2. Only bare C atoms and chains become graphite, so any other fragments can jam the face, and delay that by over 100 K.", "rev-vdW-DF2": 0.0, "r²SCAN+rVV10": 0.0, "optB88-vdW": 0.0, "RPBE": 0.0}, {"member": "H2O", "note": "With shared crowding, 0 K. The precursor's own deposition leaves 0 K of rev-vdW-DF2's window if its carbon can also become graphite with no barrier. At 325 °C rev-vdW-DF2 favours solid C after Ru(dmpd)2, by 0.60 eV an atom; and RuO2 after H2O, by 0.11 eV an atom. The model keeps such atoms on top, for another dose to remove, so a real film may be less pure, or that solid. The precursor's carbon has no sink in the model's main runs, so any that stays shuts the face, and limits the growth by assumption. A lack of deposition by the precursor alone, or a window's upper end, is therefore no sign that it's stable. In the other limit, if its carbon can also become graphite with no barrier, which may be too easy, the precursor alone first goes on depositing at 125 °C in rev-vdW-DF2. Only bare C atoms and chains become graphite, so any other fragments can jam the face, and delay that by over 100 K.", "rev-vdW-DF2": 200.0, "r²SCAN+rVV10": 175.0, "optB88-vdW": 225.0, "RPBE": 0.0}, {"member": "HCOOH", "note": "With shared crowding, 0 K. The precursor's own deposition leaves 0 K of rev-vdW-DF2's window if its carbon can also become graphite with no barrier. At 375 °C rev-vdW-DF2 favours solid C after Ru(dmpd)2, by 0.66 eV an atom. The model keeps such atoms on top, for another dose to remove, so a real film may be less pure, or that solid. The precursor's carbon has no sink in the model's main runs, so any that stays shuts the face, and limits the growth by assumption. A lack of deposition by the precursor alone, or a window's upper end, is therefore no sign that it's stable. In the other limit, if its carbon can also become graphite with no barrier, which may be too easy, the precursor alone first goes on depositing at 125 °C in rev-vdW-DF2. Only bare C atoms and chains become graphite, so any other fragments can jam the face, and delay that by over 100 K.", "rev-vdW-DF2": 100.0, "r²SCAN+rVV10": 50.0, "optB88-vdW": 125.0, "RPBE": 0.0}, {"member": "N2H4", "note": "With shared crowding, 75 K. The precursor's own deposition leaves 0 K of rev-vdW-DF2's window if its carbon can also become graphite with no barrier. At 350 °C rev-vdW-DF2 favours solid C after Ru(dmpd)2, by 0.69 eV an atom. The model keeps such atoms on top, for another dose to remove, so a real film may be less pure, or that solid. The precursor's carbon has no sink in the model's main runs, so any that stays shuts the face, and limits the growth by assumption. A lack of deposition by the precursor alone, or a window's upper end, is therefore no sign that it's stable. In the other limit, if its carbon can also become graphite with no barrier, which may be too easy, the precursor alone first goes on depositing at 125 °C in rev-vdW-DF2. Only bare C atoms and chains become graphite, so any other fragments can jam the face, and delay that by over 100 K.", "rev-vdW-DF2": 150.0, "r²SCAN+rVV10": 100.0, "optB88-vdW": 125.0, "RPBE": 0.0}, {"member": "NH3", "note": "With shared crowding, 0 K. The precursor's own deposition leaves 0 K of rev-vdW-DF2's window if its carbon can also become graphite with no barrier. At 375 °C rev-vdW-DF2 favours solid C after Ru(dmpd)2, by 0.70 eV an atom. The model keeps such atoms on top, for another dose to remove, so a real film may be less pure, or that solid. The precursor's carbon has no sink in the model's main runs, so any that stays shuts the face, and limits the growth by assumption. A lack of deposition by the precursor alone, or a window's upper end, is therefore no sign that it's stable. In the other limit, if its carbon can also become graphite with no barrier, which may be too easy, the precursor alone first goes on depositing at 125 °C in rev-vdW-DF2. Only bare C atoms and chains become graphite, so any other fragments can jam the face, and delay that by over 100 K.", "rev-vdW-DF2": 100.0, "r²SCAN+rVV10": 50.0, "optB88-vdW": 50.0, "RPBE": 0.0}, {"member": "O2", "note": "With shared crowding, 0 K. The precursor's own deposition leaves 0 K of rev-vdW-DF2's window if its carbon can also become graphite with no barrier. At 300 °C rev-vdW-DF2 favours solid C after Ru(dmpd)2, by 0.62 eV an atom; and RuO2 after O2, by 0.68 eV an atom. The model keeps such atoms on top, for another dose to remove, so a real film may be less pure, or that solid. The precursor's carbon has no sink in the model's main runs, so any that stays shuts the face, and limits the growth by assumption. A lack of deposition by the precursor alone, or a window's upper end, is therefore no sign that it's stable. In the other limit, if its carbon can also become graphite with no barrier, which may be too easy, the precursor alone first goes on depositing at 125 °C in rev-vdW-DF2. Only bare C atoms and chains become graphite, so any other fragments can jam the face, and delay that by over 100 K. RuO3 leaves as fast as its vapour pressure in the model allows at 625 to 650 °C in r²SCAN+rVV10. That rate is an upper bound, and the pressure can be several powers of ten off, so any etching, onset or end of growth there is unsure. Up to 400 °C the film is etched as RuO4 in only some functionals (325 to 400 °C in RPBE), so that may be their error. Near or below the simulated amounts of O*, DFT's layers rebuild the face or react, so their saturation is unsure, and a real face may go on reacting.", "rev-vdW-DF2": 250.0, "r²SCAN+rVV10": 200.0, "optB88-vdW": 250.0, "RPBE": 0.0}, {"member": "O2 and then H2", "note": "With shared crowding, 175 K. The precursor's own deposition leaves 50 K of rev-vdW-DF2's window if its carbon can also become graphite with no barrier. At 250 °C rev-vdW-DF2 favours solid C after Ru(dmpd)2, by 0.66 eV an atom; and RuO2 after O2, by 0.72 eV an atom. The model keeps such atoms on top, for another dose to remove, so a real film may be less pure, or that solid. The precursor's carbon has no sink in the model's main runs, so any that stays shuts the face, and limits the growth by assumption. A lack of deposition by the precursor alone, or a window's upper end, is therefore no sign that it's stable. In the other limit, if its carbon can also become graphite with no barrier, which may be too easy, the precursor alone first goes on depositing at 125 °C in rev-vdW-DF2. Only bare C atoms and chains become graphite, so any other fragments can jam the face, and delay that by over 100 K. RuO3 leaves as fast as its vapour pressure in the model allows at 625 to 650 °C in r²SCAN+rVV10. That rate is an upper bound, and the pressure can be several powers of ten off, so any etching, onset or end of growth there is unsure. At 75 °C in rev-vdW-DF2; 100 °C in r²SCAN+rVV10; 100 °C in optB88-vdW the cycles don't settle, but swing, and their mean is given. Such swings need the model's uniform layer, and may not be real. Up to 400 °C the film is etched as RuO4 in only some functionals (325 to 400 °C in RPBE), so that may be their error. Near or below the simulated amounts of O*, DFT's layers rebuild the face or react, so their saturation is unsure, and a real face may go on reacting.", "rev-vdW-DF2": 350.0, "r²SCAN+rVV10": 325.0, "optB88-vdW": 350.0, "RPBE": 0.0}, {"member": "O3", "note": "With shared crowding, 0 K. The precursor's own deposition leaves 0 K of rev-vdW-DF2's window if its carbon can also become graphite with no barrier. At 300 °C rev-vdW-DF2 favours solid C after Ru(dmpd)2, by 0.62 eV an atom; and RuO2 after O3, by 0.71 eV an atom. The model keeps such atoms on top, for another dose to remove, so a real film may be less pure, or that solid. The precursor's carbon has no sink in the model's main runs, so any that stays shuts the face, and limits the growth by assumption. A lack of deposition by the precursor alone, or a window's upper end, is therefore no sign that it's stable. In the other limit, if its carbon can also become graphite with no barrier, which may be too easy, the precursor alone first goes on depositing at 125 °C in rev-vdW-DF2. Only bare C atoms and chains become graphite, so any other fragments can jam the face, and delay that by over 100 K. RuO3 leaves as fast as its vapour pressure in the model allows at 650 °C in r²SCAN+rVV10. That rate is an upper bound, and the pressure can be several powers of ten off, so any etching, onset or end of growth there is unsure. Up to 400 °C the film is etched as RuO4 in only some functionals (325 to 400 °C in RPBE), so that may be their error. Near or below the simulated amounts of O*, DFT's layers rebuild the face or react, so their saturation is unsure, and a real face may go on reacting.", "rev-vdW-DF2": 250.0, "r²SCAN+rVV10": 200.0, "optB88-vdW": 250.0, "RPBE": 0.0}, {"member": "O3 and then H2", "note": "With shared crowding, 175 K. The precursor's own deposition leaves 50 K of rev-vdW-DF2's window if its carbon can also become graphite with no barrier. At 250 °C rev-vdW-DF2 favours solid C after Ru(dmpd)2, by 0.66 eV an atom; and RuO2 after O3, by 0.75 eV an atom. The model keeps such atoms on top, for another dose to remove, so a real film may be less pure, or that solid. The precursor's carbon has no sink in the model's main runs, so any that stays shuts the face, and limits the growth by assumption. A lack of deposition by the precursor alone, or a window's upper end, is therefore no sign that it's stable. In the other limit, if its carbon can also become graphite with no barrier, which may be too easy, the precursor alone first goes on depositing at 125 °C in rev-vdW-DF2. Only bare C atoms and chains become graphite, so any other fragments can jam the face, and delay that by over 100 K. RuO3 leaves as fast as its vapour pressure in the model allows at 650 °C in r²SCAN+rVV10. That rate is an upper bound, and the pressure can be several powers of ten off, so any etching, onset or end of growth there is unsure. At 75 °C in rev-vdW-DF2; 100 °C in r²SCAN+rVV10; 100 °C in optB88-vdW the cycles don't settle, but swing, and their mean is given. Such swings need the model's uniform layer, and may not be real. Up to 400 °C the film is etched as RuO4 in only some functionals (325 to 400 °C in RPBE), so that may be their error. Near or below the simulated amounts of O*, DFT's layers rebuild the face or react, so their saturation is unsure, and a real face may go on reacting.", "rev-vdW-DF2": 350.0, "r²SCAN+rVV10": 325.0, "optB88-vdW": 350.0, "RPBE": 0.0}], "agreement": {"margin": 25.0, "all methods but RPBE": {"on_each_member's_sign": {"agree": 8, "disagree": 0, "too_close_to_tell": 2}, "on_each_pair's_order": {"agree": 38, "disagree": 0, "too_close_to_tell": 7}}, "all methods": {"on_each_member's_sign": {"agree": 0, "disagree": 0, "too_close_to_tell": 10}, "on_each_pair's_order": {"agree": 0, "disagree": 0, "too_close_to_tell": 45}}, "r²SCAN+rVV10 against rev-vdW-DF2": {"on_each_member's_sign": {"agree": 8, "disagree": 0, "too_close_to_tell": 2}, "on_each_pair's_order": {"agree": 39, "disagree": 0, "too_close_to_tell": 6}, "mean_difference": -32.5, "mean_absolute_difference_as_percent_of_the_mean_size": 18.6, "mean_absolute_difference_in_changes_between_members_as_percent_of_their_mean_size": 15.0}, "optB88-vdW against rev-vdW-DF2": {"on_each_member's_sign": {"agree": 8, "disagree": 0, "too_close_to_tell": 2}, "on_each_pair's_order": {"agree": 38, "disagree": 0, "too_close_to_tell": 7}, "mean_difference": -2.5, "mean_absolute_difference_as_percent_of_the_mean_size": 7.1, "mean_absolute_difference_in_changes_between_members_as_percent_of_their_mean_size": 15.0}, "RPBE against rev-vdW-DF2": {"on_each_member's_sign": {"agree": 0, "disagree": 0, "too_close_to_tell": 10}, "on_each_pair's_order": {"agree": 0, "disagree": 0, "too_close_to_tell": 45}, "mean_difference": -175.0, "mean_absolute_difference_as_percent_of_the_mean_size": 100.0, "mean_absolute_difference_in_changes_between_members_as_percent_of_their_mean_size": 100.0}}}]}